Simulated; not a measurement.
{"formula": "Ag2ScF5", "space_group": "Pnma", "property": "orbital make-up of the electronic states", "method": {"name": "r²SCAN, with Löwdin's projections of the states", "program": "our DFT code", "known_error": "In our tests on 61 crystals, our DFT code and VASP agreed within 0.05 eV on a centre and 1 point on a share nine times in ten, but another choice of orbitals often changes a share by 10 to 60% of itself, and typically moves a centre by 0.1 eV, or by 0.3 for an early metal's d and 0.7 for a metal's p."}, "notes": ["Our DFT code projects the states on free atoms' orbitals, made orthogonal by Löwdin's method, and our own script averages over energy, so counts and shares are approximate.", "A shell's centre is the mean energy of the middle 80% of its filled states, over all its element's atoms, and its marks are the means around their 10% and 90% points. Its count includes its share of the bonds, so a formally empty shell has one too.", "What a shell has below the lowest energy that is counted, as in the 2s bands of N, O and F, is left out, so its count can be short.", "Energies are from the valence-band top, and states are counted down to −12 eV. A shell may have gaps between its marks, so its centre is a mean and needn't be a level. Weight in a distant band can pull a mark far out, and the centre too.", "The shares of the highest filled and the lowest empty state are means over any states that are degenerate with them. Those within 0.3 eV can differ, since a flatter band nearby can outweigh that state.", "The d shell of Sc is wide enough to take in part of the neighbours' states, so its weight in the filled states can be too high.", "The remaining notes are on the crystal's structure and ground state.", "r²SCAN puts Cu's and Ag's filled d levels too high, so such a compound's gap is typically 1 to 2 eV too narrow, and can close."], "caution": "Some of these results are doubtful; see the notes after them.", "structure": {"cell": {"a": 10.161, "b": 6.65, "c": 6.159}, "sites": [["Ag", "8d", 0.172, 0.0031, 0.0391], ["Sc", "4c", 0.0042, 0.25, 0.5693], ["F", "4c", 0.017, 0.25, 0.9031], ["F", "4c", 0.1662, 0.25, 0.3781], ["F", "4c", 0.3095, 0.25, 0.8334], ["F", "8d", 0.0745, 0.5405, 0.6507]], "relaxed_in": "r²SCAN", "starting_structure": "a guess, made by putting other elements into another crystal's structure, and relaxing or resizing it with learned potentials"}, "values": {"filled_shells": {"Ag 4d": {"electrons_per_atom": 10.0, "centre_eV": -0.71, "lower_mark_eV": -2.4, "upper_mark_eV": -0.2}, "Sc 3d": {"electrons_per_atom": 1.0, "centre_eV": -4.7, "lower_mark_eV": -5.5, "upper_mark_eV": -2.7}, "F 2p": {"electrons_per_atom": 5.6, "centre_eV": -3.99, "lower_mark_eV": -5.2, "upper_mark_eV": -2.4}}, "shares_within_0.3_eV_of_the_valence_band_top_percent": {"Ag 4d": 80, "F 2p": 18, "the rest": 1}, "shares_within_0.3_eV_of_the_conduction_band_bottom_percent": {"F 2p": 5, "Sc 3d": 1, "Ag 4d": 1, "the rest": 94}, "shares_of_the_highest_filled_state_percent": {"Ag 4d": 74, "F 2p": 25, "the rest": 1}, "shares_of_the_lowest_empty_state_percent": {"F 2p": 3, "Ag 4d": 1, "Sc 3d": 1, "the rest": 96}}, "ground_state": {"method": "r²SCAN", "program": "our DFT code", "energy_above_hull_meV_per_atom": 0, "magnetic_order": "none"}, "notes_on_the_results": {"notes": ["The rest of the states lies in shells that aren't named, such as most elements' outer s, or in no orbital, as between the atoms. At the conduction-band bottom it is so large that the named shells are a poor description. Most metals' empty p shells aren't projected on, so their neighbours' counts and shares take in part of that weight."]}, "run_times": {"this_property": ["Our DFT code, r²SCAN single point with density of states (32 atoms, 48 k-points, 486-point k-mesh for the density of states): 60 s on 16 vCPUs (AMD EPYC)."]}}